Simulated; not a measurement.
{"formula": "Zn4(P2Se6)3", "space_group": "C2/m", "property": "relaxed structure and formation energy", "method": {"name": "r²SCAN+rVV10", "program": "dft", "known_error": "On layered crystals in our tests, it missed measured formation enthalpies by 0.08 eV per atom and volumes by 1.9% on average. Its competing phases and elements may have used any of our builds. Put on one zero, their energies agreed within 0.13 meV per atom in nine of ten, but about one magnetic run in fifty ended in another state."}, "notes": ["A learned potential took the relaxation's first steps, and DFT finished it. No distortion of lower symmetry was looked for, except any that an order of spins or orbitals brings, so the crystal may be unstable against one.", "The hull is built from a list of measured and predicted phases of these elements, in the same method. Most of those were relaxed by a learned potential and then loosely by DFT, which in a few left the potential's cell as it was.", "A label such as P1 counts that element's sites, in the structure's order.", "The formation energy is relative to hcp Zn, black P (measured enthalpies usually start from red P or else from white P, which lies higher) and trigonal Se.", "Our list of phases has no other structure of this formula, so none was compared."], "caution": "Some of these results are doubtful; see the notes after them.", "structure": {"cell": {"a": 19.1, "b": 11.138, "c": 6.776, "beta": 95.94}, "sites": [["Zn", "8j", 0.1258, 0.174, 0.1812], ["P", "4i", 0.0235, 0, 0.8544], ["P", "4i", 0.2794, 0, 0.1279], ["P", "4i", 0.3754, 0, 0.7873], ["Se", "4i", 0.0751, 0, 0.352], ["Se", "4i", 0.2553, 0, 0.7879], ["Se", "4i", 0.3983, 0, 0.1258], ["Se", "8j", 0.0817, 0.1665, 0.8301], ["Se", "8j", 0.0809, 0.3469, 0.3526], ["Se", "8j", 0.2525, 0.1676, 0.266]], "relaxed_in": "r²SCAN+rVV10", "before_relaxation": {"source": "a guess, made by putting other elements into another crystal's structure, and relaxing or resizing it with learned potentials", "space_group": "C2/m", "cell": {"a": 19.462, "b": 11.171, "c": 7.136, "beta": 95.52}, "sites": [["Zn", "8j", 0.125, 0.1725, 0.1692], ["P", "4i", 0.024, 0, 0.8606], ["P", "4i", 0.2776, 0, 0.1264], ["P", "4i", 0.3744, 0, 0.806], ["Se", "4i", 0.0724, 0, 0.3352], ["Se", "4i", 0.2567, 0, 0.8046], ["Se", "4i", 0.3947, 0, 0.1286], ["Se", "8j", 0.0808, 0.166, 0.8367], ["Se", "8j", 0.0831, 0.3479, 0.3303], ["Se", "8j", 0.2489, 0.1651, 0.2587]]}}, "values": {"formation_energy_eV_per_atom": -0.277, "energy_above_hull_meV_per_atom": 9, "cohesive_energy_eV_per_atom": 3.01, "band_gap_eV": 1.1, "gap_is_direct": false, "least_direct_gap_eV": 1.17, "density_g_per_cm3": 4.33, "volume_Å3_per_atom": 25.6, "magnetic_order": "none", "dimensions_of_bonding": 2, "is_polar": false, "nearest_neighbours_Å": {"P–Se": 2.16, "Zn–Se": 2.43}, "neighbours": {"Zn": "4 Se at 2.43 to 2.50 Å [ZnSe₄ tetrahedron, angles 103 to 118°]", "P1": "3 Se (2 at 2.18 and 1 at 2.23 Å) and 1 P at 2.25 Å", "P2 and P3": "4 Se at 2.16 to 2.30 Å", "Se1": "1 P at 2.23 Å and 2 Zn at 2.50 Å", "Se2 and Se3": "2 P at 2.27 to 2.30 Å (85° apart)", "Se4, Se5 and Se6": "1 P at 2.16 to 2.18 Å and 1 Zn at 2.43 to 2.45 Å (P–Se–Zn 95 to 104°)"}, "shortest_distances_of_other_pairs_Å": {"Zn–Zn": 3.88}, "lowest_mixture_of_other_formulas": [{"formula": "Zn2P2Se6", "space_group": "R-3", "share_of_atoms": 0.714, "formation_energy_eV_per_atom": -0.381, "structure_is_by_analogy": true}, {"formula": "P2Se7", "space_group": "P-1", "share_of_atoms": 0.241, "formation_energy_eV_per_atom": -0.041, "structure_is_by_analogy": true}, {"formula": "P2Se3", "space_group": "P2_1/c", "share_of_atoms": 0.045, "formation_energy_eV_per_atom": -0.069, "structure_is_by_analogy": true}], "energy_above_that_mixture_meV_per_atom": 9}, "notes_on_the_results": {"notes": ["Through its 4 Se, Zn shares corners with 1 Zn (Zn–Se–Zn 101°) and 4 P. Through its 3 Se, P1 shares corners with 4 Zn. Through their 4 Se, P2 and P3 each share an edge with 1 P, and corners with 2 Zn.", "The strongest bonds, judged by their lengths, form layers, and the shortest contact between those is P–Se at 3.64 Å.", "No moments survive from a start with parallel spins.", "The band gap is indirect, from the zone-boundary point k = (1, 0, 0) to Γ. The least direct gap lies at a point near k = (0.22, 0, 0.04). Here k is in the reciprocal axes of the conventional cell.", "At its size, the gap in r²SCAN+rVV10 is typically 20 to 40% too narrow, by our tests, and can be under half the real one."]}, "run_times": {"relaxation_and_ground_state": ["The learned potential PET-MAD, first guess at the structure, which DFT may not use (28 atoms): 13 s on 4 vCPUs (Intel Xeon).", "r²SCAN+rVV10 single point (28 atoms, 12 k-points, spin-polarised): 7 s on 16 vCPUs (AMD EPYC).", "r²SCAN+rVV10 relaxation, 2 runs (28 atoms): 15 s (12 k-points, 9 steps) and 59 s (60 k-points, 5 steps) on 16 vCPUs (AMD EPYC).", "r²SCAN+rVV10 single point with band energies, 3 runs (28 atoms, 12 k-points): from 11 s (bands at 27 k-points) to 32 s (bands at 26 k-points) on 16 vCPUs, summing to 58 s.", "Together these used 38 vCPU-minutes."]}}